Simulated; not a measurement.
{"formula": "SnP7", "space_group": "P2_1/c", "property": "effective masses", "method": {"name": "r²SCAN without spin–orbit coupling or phonons, as the bare bands' conductivity masses, averaged over each edge's carriers at 300 K", "program": "The DFT code and BoltzTraP2 26.3.1", "known_error": "In our tests against HSE06 with spin–orbit coupling, r²SCAN's mean masses were 8% off for the electrons of 12 semiconductors and 13% off for the holes of nine, which were mostly too light."}, "notes": ["A carrier's mass is the harmonic mean over directions.", "The distance to the next band is the least at one k-point, among the states within 0.1 eV of the edge.", "Coordinates of k are in the reciprocal axes of the conventional cell."], "structure": {"cell": {"a": 9.748, "b": 6.763, "c": 12.734, "beta": 122.23}, "sites": [["Sn", "4e", 0.1815, 0.031, 0.4214], ["P", "4e", 0.0414, 0.0901, 0.8202], ["P", "4e", 0.0532, 0.0876, 0.0866], ["P", "4e", 0.2673, 0.5813, 0.4038], ["P", "4e", 0.2932, 0.5581, 0.6882], ["P", "4e", 0.3619, 0.0701, 0.801], ["P", "4e", 0.3988, 0.0803, 0.0878], ["P", "4e", 0.4052, 0.1147, 0.3617]], "relaxed_in": "r²SCAN", "starting_structure": "a guess, made by putting other elements into another crystal's structure, and relaxing or resizing it with learned potentials"}, "values": {"electron_mass_mₑ": 0.75, "electron_masses_by_direction_mₑ": {"at 8° from a": 0.56, "along b": 0.66, "at 8° from the normal to the ab plane": 1.4}, "electron_density_of_states_mass_mₑ": 2.2, "effective_density_of_conduction_states_at_300_K_per_cm3": 8e+19, "conduction_bottom_at": "near k = (0, 0.3, 0)", "distance_to_the_next_conduction_band_eV": 0.0, "hole_mass_mₑ": 0.53, "hole_masses_by_direction_mₑ": {"along b": 0.28, "at 9° from [10−1]": 0.62, "at 9° from [101]": 1.9}, "hole_density_of_states_mass_mₑ": 0.66, "effective_density_of_valence_states_at_300_K_per_cm3": 1.3e+19, "valence_top_at": "zone-boundary point k = (0.5, 0, 0)", "distance_to_the_next_valence_band_eV": 0.1}, "ground_state": {"method": "r²SCAN", "program": "dft", "energy_above_hull_meV_per_atom": 27, "magnetic_order": "none"}, "notes_on_the_results": {"notes": ["The remaining notes are on the crystal's structure and ground state.", "At its size, the gap in r²SCAN is typically 20 to 40% too narrow, by our tests, and can be under half the real one."]}, "run_times": {"this_property": ["r²SCAN single point with band energies, 7 runs (32 atoms, 36 k-points): from 11 s (bands at 1 k-point) to 83 s (bands at 255 k-points) on 16 vCPUs (AMD EPYC), summing to 5.6 min.", "BoltzTraP2, band interpolation and Boltzmann transport (32 atoms, 8 bands, 706 irreducible k-points): 15 s on 4 vCPUs (AMD EPYC).", "Together these used 91 vCPU-minutes."]}}